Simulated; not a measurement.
{"material": "Fm-3m YSb(100) on F-43m YNiSb(100)", "family": "metals on semiconductors and insulators", "design": {"substrate": "YNiSb", "film": "YSb", "fit": 1}, "method": "One abrupt interface between two stoichiometric slabs in vacuum, at 0 K, with the film strained to the substrate. Indices are on the axes of each space group's standard setting. Each crystal was relaxed beforehand in r²SCAN+rVV10 in VASP. The learned potential PET-MAD ranked its faces and endings, and with D3 chose the arrangement, and but for magnetic metals and some other magnets set the film's thinning and inner displacements and each slab's far face, which DFT holds as they are. r²SCAN+rVV10 in our DFT code (PAW, 480 eV, dipole correction) relaxed up to 6 Å on each side of the interface, and the same atoms of each slab alone, for up to three pairs of endings. The values are those of the pair with the highest work of separation less the cost of its two cuts, which is the potential's less what the bare slabs gain in DFT. Band edges are those of the unstrained bulk crystals in HSE06, plus any spin–orbit shift from r²SCAN in VASP, lined up by the atoms' potentials in each slab's middle, and followed to the interface along any field there.", "check_against_measurements": {"summary": "The barriers were compared with published measurements on 249 pairs, whatever face was measured and with a pair's two barriers related by its measured gap, and were 0.45 eV off for electrons and 0.53 for holes (root mean square), with the largest misses on wide gaps. Their differences between two substrates under one metal beat predicting none, though for electrons only narrowly without the gaps of over 5 eV, but those between two metals on one substrate didn't: they were 0.44 eV off against 0.38, though 70% of those measured at 0.2 eV or more had the right sign. The works were compared with those of 62 pairs, mostly from liquid drops on ceramics or glass and then raised by 28% (the median by which the solid metals' calculated surface energies exceed their liquids' measured surface tensions), and were 0.76 J/m² too high on average, most of all on nitrides, SiC and diamond, and their differences were worse than predicting none (1.04 against 0.54 J/m²). The dipole is unchecked. Where two metals' barriers were calculated to differ by 0.65 eV or more, the measured difference was typically a third of that, so a ranking of metals is the calculation's, and may not hold in real contacts. The 25 electron barriers that were calculated at 0.6 eV or less, with 1.5 eV or more for holes, were 0.5 eV too low on average. About a fifth of the library was added after this comparison: most of its magnets, ordered alloys and semimetals, every crystal of over 24 atoms, and those with Pr, Nd or a noble gas. Eleven electron barriers with those metals, seven of them Cr's, were then 0.77 eV off, or 0.43 without Cr on BN, which was 2.2 eV too low. Three more were stopped unfinished.", "properties": {"electron barrier": {"bar": "missed, with an error in a change of substrate of 0.63 eV, against a bar of 0.40 and 1.31 for predicting no change", "least_change_taken_as_resolved": "0.65 eV"}, "hole barrier": {"bar": "missed, with an error in a change of substrate of 0.80 eV, against a bar of 0.40 and 1.71 for predicting no change", "least_change_taken_as_resolved": "0.8 eV"}}, "failed": {"a barrier's change between two metals on one substrate": "an error of 0.44 eV, against a bar of 0.40 and 0.38 for predicting no change", "work of separation": "an error in a change of 1.04 J/m², against a bar of 0.45 and 0.54 for predicting no change"}}, "known_limit": "Against measurements of liquid metals on crystals with a gap, this method's works of separation did worse than predicting no change. They are those of ideal, clean faces, and can be many times the measured ones, above all on diamond, SiC and nitrides. Our DFT code often warns that a k-mesh, which is shifted off Γ, lacks the crystal's symmetry. For 107 bulk crystals with that warning, the HSE06 gaps were within 0.1 eV of VASP's. Its effect on the slabs is untested.", "warnings": ["Nothing tests how far the two crystals would react in time, or whether this interface could be grown. Other faces, endings or oxygen contents can give very different values."], "caution": "Some of these results are doubtful; see the notes after them.", "substrate": {"formula": "YNiSb", "space_group": "F-43m", "lattice_lengths_A": [6.312, 6.312, 6.312], "face": "(100)", "cells_in_the_ending": 2, "outer_planes_before_relaxing": "Ni, Y₂Sb₂ at 1.6 Å", "on_the_relaxed_bare_face": "each element's outermost atom lies at a depth of 0.0 Å for Ni, 1.1 Å for Sb and 1.1 Å for Y", "hse06_gap_eV": 0.4, "r2scan_rvv10_gap_without_spin_orbit_coupling_eV": 0.4, "spin_orbit_coupling_included": true, "bare_ionisation_energy_eV": 3.82, "bare_electron_affinity_eV": 3.41}, "film": {"formula": "YSb", "space_group": "Fm-3m", "lattice_lengths_A": [6.192, 6.192, 6.192], "face": "(100)", "cells_in_the_ending": 1, "outer_planes_before_relaxing": "YSb, YSb at 3.1 Å", "on_the_relaxed_bare_face": "each element's outermost atom lies at a depth of 0.0 Å for Sb and 0.2 Å for Y", "note": "The lattice lengths are the unstrained crystal's, and the bare levels the strained film's.", "bare_work_function_eV": 4.08}, "fit": "2 cells of YSb(100) on 2 of YNiSb(100), with [010] along [001], in 39.8 Å² and 58 atoms; the film is strained by +1.9% and +1.9% in the plane and −0.3% along its normal", "values": {"electron_barrier_eV": 0.28, "hole_barrier_eV": 0.12, "work_of_separation_J_per_m2": 2.2, "shortest_distance_across_A": 2.66, "interface_dipole_eV": 0.39}, "standard_errors": {}, "definitions": {"electron_barrier_eV": "The substrate's conduction edge less the Fermi level.", "hole_barrier_eV": "The Fermi level less the substrate's valence edge.", "work_of_separation_J_per_m2": "The energy to part the interface into two relaxed slabs, with the film still strained.", "shortest_distance_across_A": "The shortest distance between an atom of the substrate and one of the film.", "interface_dipole_eV": "How far joining raises the film's levels against the substrate's, from where a common vacuum level puts them."}, "search": ["the learned potential PET-MAD, with D3's dispersion, relaxed 32 placings, and has a work of separation of 2.25 J/m² for this one", "YNiSb(100) is made neutral by a partly filled outer plane, and ends, before relaxing and in 2 cells of its face, in Ni, Y₂Sb₂ at 1.6 Å", "YSb ends, before relaxing and in one cell of its face, in YSb, YSb at 3.1 Å"], "other_endings": [], "bonding": "shortest distance across 2.66 Å (Sb–Ni, the film's atom first); contacts within 1.17 times their covalent radii and 0.7 Å of both atoms' shortest: Sb–Ni 5.0 per nm² at 2.66 Å, Y–Ni 5.0 per nm² at 2.84 Å, Sb–Y 5.0 per nm² at 3.05 Å, Y–Sb 5.0 per nm² at 3.19–3.20 Å", "structure": {"cell_A": [[4.463, 4.463, 0.0], [-4.463, 4.463, 0.0], [0.0, 0.0, 46.08]], "symbols": "Ni Y Sb Y Sb Ni Ni Y Sb Y Sb Ni Ni Y Sb Y Sb Ni Ni Y Sb Y Sb Ni Ni Y Sb Y Sb Ni Ni Y Sb Y Sb Ni Ni Y Sb Y Sb Ni Y Sb Y Sb Y Sb Y Sb Y Sb Y Sb Y Sb Y Sb", "substrate_atoms": 42, "positions_from_the_learned_potential_A": [[-2.23, 4.47, 6.8], [4.38, 4.47, 7.98], [-2.23, 2.24, 7.94], [0.08, 4.47, 7.98], [-2.23, 6.69, 7.93], [0.0, 6.7, 9.55], [-0.0, 2.23, 9.55], [-2.23, 6.69, 11.11], [0.01, 4.46, 11.12], [-2.23, 2.24, 11.11], [4.45, 4.46, 11.12], [-2.23, 4.46, 12.68], [2.23, 4.46, 12.68], [-4.46, 4.46, 14.26], [-2.23, 2.23, 14.26], [0.0, 4.46, 14.26], [-2.23, 6.69, 14.26], [-0.0, 6.69, 15.84], [-0.0, 2.23, 15.84], [2.23, 2.23, 17.42], [0.0, 4.46, 17.42], [-2.23, 2.23, 17.42], [0.0, 0.0, 17.42], [-2.23, 4.46, 18.99], [2.23, 4.46, 18.99], [-4.46, 4.46, 20.57], [-2.23, 2.23, 20.57], [0.0, 4.46, 20.57], [-2.23, 6.69, 20.57], [0.0, 6.69, 22.15], [0.0, 2.23, 22.15], [2.22, 2.23, 23.7], [-0.0, 4.47, 23.73], [-2.23, 2.23, 23.7], [-0.0, 8.91, 23.73], [-2.23, 4.46, 25.29], [2.23, 4.46, 25.28], [-0.0, 8.76, 26.91], [-2.11, 2.23, 26.81], [-0.0, 4.61, 26.91], [2.1, 2.23, 26.81], [-0.0, 2.23, 28.39], [-0.01, 4.45, 39.05], [-2.24, 6.68, 39.28], [-2.23, 6.68, 36.15], [-0.0, 4.45, 36.07], [-0.0, 4.42, 33.03], [-2.21, 6.69, 33.05], [-2.12, 6.69, 29.99], [-0.01, 4.36, 29.95], [-0.01, 8.91, 39.05], [2.23, 6.68, 39.28], [2.23, 6.68, 36.15], [-0.0, 8.91, 36.07], [0.0, 0.02, 33.03], [2.2, 6.69, 33.05], [2.11, 6.69, 29.99], [-0.01, 0.09, 29.95]], "relaxed_positions_A": [[-2.23, 4.47, 6.8], [4.38, 4.47, 7.98], [-2.23, 2.24, 7.94], [0.08, 4.47, 7.98], [-2.23, 6.69, 7.93], [0.0, 6.7, 9.55], [-0.0, 2.23, 9.55], [-2.23, 6.69, 11.11], [0.01, 4.46, 11.12], [-2.23, 2.24, 11.11], [4.45, 4.46, 11.12], [-2.23, 4.46, 12.68], [2.23, 4.46, 12.68], [-4.46, 4.46, 14.26], [-2.23, 2.23, 14.26], [0.0, 4.46, 14.26], [-2.23, 6.69, 14.26], [0.0, 6.69, 15.84], [0.0, 2.23, 15.84], [2.23, 2.23, 17.42], [0.0, 4.46, 17.42], [-2.23, 2.23, 17.42], [0.0, 0.0, 17.42], [-2.23, 4.46, 18.99], [2.23, 4.46, 18.99], [-4.46, 4.46, 20.57], [-2.23, 2.23, 20.57], [0.0, 4.46, 20.57], [-2.23, 6.69, 20.57], [0.0, 6.69, 22.15], [0.0, 2.23, 22.15], [2.22, 2.23, 23.71], [-0.0, 4.47, 23.73], [-2.23, 2.23, 23.71], [-0.0, 8.91, 23.73], [-2.23, 4.46, 25.29], [2.23, 4.46, 25.29], [-0.0, 8.76, 26.92], [-2.11, 2.23, 26.82], [-0.0, 4.62, 26.92], [2.11, 2.23, 26.82], [-0.0, 2.23, 28.38], [-0.01, 4.46, 39.09], [-2.24, 6.69, 39.32], [-2.23, 6.69, 36.18], [-0.01, 4.46, 36.11], [-0.0, 4.44, 33.05], [-2.22, 6.69, 33.08], [-2.14, 6.69, 30.01], [-0.0, 4.36, 29.96], [-0.01, 8.92, 39.09], [2.22, 6.69, 39.32], [2.23, 6.69, 36.18], [-0.01, 8.92, 36.11], [-0.0, 0.01, 33.05], [2.21, 6.69, 33.08], [2.13, 6.69, 30.01], [-0.0, 0.09, 29.96]], "largest_force_eV_per_A": 0.021}, "notes_on_the_results": {"warnings": ["The slab of YNiSb carries a field, by which its levels are put 0.14 eV higher at the interface than in its middle. The values are less sure for that.", "Alone, the slab of YNiSb has states deep in its gap, as a face that isn't fully reconstructed does. Its bare levels, the dipole and the work may therefore be far from a real surface's, and so may the line-up where the crystals hardly bond.", "YSb has few states at its Fermi level, which its faces, strain or doping can therefore move, and it's calculated without spin–orbit coupling."]}, "run_times": ["structure search with the learned potential PET-MAD and D3 (58 atoms): 106 s on 16 vCPUs (AMD EPYC).", "r²SCAN+rVV10 potentials and edges of a bulk crystal in our DFT code (3 atoms): 7 s on 16 vCPUs (Intel Xeon).", "HSE06 band edges of a bulk crystal in our DFT code (3 atoms): 7 s on 16 vCPUs (AMD EPYC).", "r²SCAN+rVV10 relaxation of a slab in our DFT code, 3 runs (16 to 58 atoms): 35 to 167 s each on 16 vCPUs (AMD EPYC).", "r²SCAN+rVV10 single point of a slab in our DFT code (58 atoms): 244 s on 60 vCPUs (Intel Xeon).", "r²SCAN+rVV10 single point of a slab in our DFT code, 2 runs (16 to 42 atoms): 29 to 152 s each on 16 vCPUs (AMD EPYC)."]}